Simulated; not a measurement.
{"title": "The binding of Pt–H pairs in NiSi", "host": {"structure": "MnP type", "space_group": "Pnma (62)", "sites_in_the_supercell": 96, "its_shortest_side_Å": 11.1}, "method": "Plane-wave PAW DFT in VASP 6.6.1, at 0 K and with no zero-point energy, in one periodic supercell of the ideal crystal. The learned potential PET-MAD proposed starts, and r²SCAN relaxed them. PBEsol and RPBE are single points on those structures, scaled to each one's own volume, and might themselves prefer others. All three share r²SCAN's corrections for a denser k-mesh and for elastic images. Relaxations were at a fixed lattice, at 420 eV on a 3×3×3 Γ-centred mesh. The pairs' began shaken, and any symmetry that they nearly ended with was then made exact. The guests' values are from final single points at 500 eV, on a 4×4×4 shifted mesh, with Gaussian smearing of 0.2 eV extrapolated to none. The denser mesh is 6×6×6 shifted, with r²SCAN's density held, so VASP warns of its stress and forces, which aren't used. The ratios of the host's axes are r²SCAN's in our DFT code, another code. The potential relaxed 47 placings of the pair, and r²SCAN 5 of those: the nearest few, and the potential's lowest. So a lower form, or a bound one further apart, can have been missed. Of the forms that the potential's lowest led to, 1 lay over 0.12 eV above r²SCAN's lowest at the relaxations' settings, and went no further. Sites are compared without the correction for images, in the limit where the host is rich in Si, and another composition can favour another site. No run with a guest had spin.", "definitions": "A binding energy is the total energy of the two lone guests' cells, less that of the pair's cell and the perfect one, so it's positive where they attract. It's corrected for each cell's elastic energy with its periodic images, by point dipoles in an anisotropic continuum, from r²SCAN's stresses and stiffness in all three methods. Each guest is on the site that r²SCAN found lowest for it alone, of those listed as tried, and may shift in a pair. Only the lowest place of each sort is given, and another, such as a second kind of void, can lie within 0.03 eV. The host lacks only the atoms that the guests replace. No further vacancy, antisite or third guest takes part, and nothing precipitates, though any of those may lie far lower. Spins are collinear, with no spin–orbit coupling. A relaxation volume is that by which the free crystal would swell, and a moment is that in the atom's own sphere. A guest's neighbours are the host's atoms up to 0.35 Å beyond its nearest. A lone guest's offset of under 0.1 Å from its site may only be left from a shaken start.", "lab_check": "Pairs in compounds haven't been checked against measurements.", "known_errors": "The cell's size is probably the largest error. Going from 108 to 256 atoms moved r²SCAN's binding energy of the closest pair by 0.004 eV (2%) for Al–Al in Cu and 0.005 (10%) for Cu–Cu in Al, but by 0.08 (48%) for Ti–O in Al, whose greatest fell by 0.06 (60%). So one of under about 0.1 eV may be the cell's, even where the methods agree. Relaxing at the coarser settings can leave 0.02 eV, which is 20% of a weak binding of 0.1 eV. In five cases, denser meshes moved r²SCAN's by up to 0.024 eV (at most 14% of a case's largest), and the other two methods', with the shared correction, by up to 0.04 (at most 42%). In two, a higher cutoff with harder datasets moved them by up to 0.008 eV (5%). Those tests moved a lone guest's relaxation volume by up to 1.3 Å³ (20%). A harder search with the same potential, from another seed, found no lower pair in 6 of 6 cases. All these tests were in Al or Cu, but for one of the self-consistent mesh in Mo. Halving the smearing moves a binding energy by 0.005 eV on average (5% of a weak one), and by up to 0.025. No second code has repeated these values.", "host's_volume_per_atom_Å³": {"r²SCAN": 11.9, "PBEsol": 11.84, "RPBE": 12.47}, "lone_guests_in_r²SCAN": {"Pt": {"site": "in place of Ni", "other_sites_tried_eV_above_it": {"in place of Si": 2.3, "started between the sites, but a host atom then left its own site": 1.84}, "neighbours_Å": "1 Si at 2.36, 2 Si at 2.40, 3 Si at 2.48, 1 Ni at 2.65, 1 Ni at 2.69", "off_its_site_Å": 0.03, "Bader_charge": -1.63, "relaxation_volume_Å³": 7.1, "principal_elastic_dipoles_eV": [7.5, 7.9, 8.6]}, "H": {"site": "between the sites", "other_sites_tried_eV_above_it": {"off-centre in a vacancy of Ni": 0.86, "off-centre in a vacancy of Si": 0.28}, "neighbours_Å": "1 Ni at 1.67, 2 Ni at 1.74, 1 Si at 1.91, 1 Si at 1.99", "Bader_charge": -0.27, "relaxation_volume_Å³": 3.1, "principal_elastic_dipoles_eV": [2.1, 4.0, 4.8]}}, "pairs": [{"distance_Å": 2.16, "binding_energy_eV": {"r²SCAN": -0.171, "PBEsol": -0.168, "RPBE": -0.155}, "of_which_the_corrections_eV": {"for_images": 0.018, "to_the_densest_mesh": 0.0}, "r²SCAN": {"shared_neighbours": 0, "change_in_relaxation_volume_Å³": 0.3, "host's_largest_move_Å": 0.15, "Pt": {"neighbours_Å": "2 Si at 2.38, 1 Si at 2.45, 1 Si at 2.46, 1 Si at 2.48, 1 Si at 2.57, 1 Ni at 2.65, 1 Ni at 2.68, 1 Ni at 2.71", "off_its_site_Å": 0.07, "Bader_charge": -1.54}, "H": {"neighbours_Å": "1 Ni at 1.58, 1 Ni at 1.59", "Bader_charge": -0.23}}}, {"distance_Å": 2.18, "binding_energy_eV": {"r²SCAN": -0.219, "PBEsol": -0.251, "RPBE": -0.201}, "of_which_the_corrections_eV": {"for_images": 0.015, "to_the_densest_mesh": 0.0}, "r²SCAN": {"shared_neighbours": 1, "change_in_relaxation_volume_Å³": 0.6, "host's_largest_move_Å": 0.21, "Pt": {"neighbours_Å": "2 Si at 2.39, 1 Si at 2.41, 1 Si at 2.47, 2 Si at 2.52, 1 Ni at 2.65, 1 Ni at 2.68", "off_its_site_Å": 0.07, "Bader_charge": -1.54}, "H": {"neighbours_Å": "2 Ni at 1.70, 1 Si at 1.71, 1 Si at 1.91", "Bader_charge": -0.39}}}, {"distance_Å": 3.38, "binding_energy_eV": {"r²SCAN": 0.026, "PBEsol": 0.019, "RPBE": 0.025}, "of_which_the_corrections_eV": {"for_images": 0.011, "to_the_densest_mesh": 0.0}, "r²SCAN": {"shared_neighbours": 1, "change_in_relaxation_volume_Å³": 0.0, "host's_largest_move_Å": 0.16, "Pt": {"neighbours_Å": "1 Si at 2.36, 2 Si at 2.39, 1 Si at 2.48, 2 Si at 2.49, 1 Ni at 2.67, 1 Ni at 2.69", "off_its_site_Å": 0.05, "Bader_charge": -1.65}, "H": {"neighbours_Å": "1 Ni at 1.66, 2 Ni at 1.75, 1 Si at 1.89, 1 Si at 2.00", "Bader_charge": -0.28}}}, {"distance_Å": 3.73, "binding_energy_eV": {"r²SCAN": 0.002, "PBEsol": -0.001, "RPBE": 0.003}, "of_which_the_corrections_eV": {"for_images": 0.013, "to_the_densest_mesh": 0.0}, "r²SCAN": {"shared_neighbours": 0, "change_in_relaxation_volume_Å³": -0.1, "host's_largest_move_Å": 0.15, "Pt": {"neighbours_Å": "1 Si at 2.36, 2 Si at 2.40, 1 Si at 2.47, 2 Si at 2.48, 1 Ni at 2.66, 1 Ni at 2.69", "off_its_site_Å": 0.03, "Bader_charge": -1.63}, "H": {"neighbours_Å": "1 Ni at 1.67, 1 Ni at 1.71, 1 Ni at 1.75, 1 Si at 1.90, 1 Si at 1.99", "Bader_charge": -0.28}}}], "greatest_binding_energy_of_these_eV": {"r²SCAN": 0.026, "PBEsol": 0.019, "RPBE": 0.025}, "the_methods'_agreement": {"the_closest_form": "repels in r²SCAN, PBEsol and RPBE", "each_method's_lowest_form": "attracts in r²SCAN and RPBE; is within 0.02 eV of no binding in PBEsol", "methods_that_prefer_another_form_than_r²SCAN's_by_over_0.02_eV": "none"}, "pairing_constant": {"about": "The number of pairs over the product of the lone guests' numbers, all three counted per host atom, in a dilute solution at equilibrium. It's summed over the listed forms that bind, each by its number of orientations, and has no vibrational or magnetic entropy, so it's good only to an order of magnitude at best. It's less sure where a lone guest rattles on its site, as F does in Cu, whose 24 orientations could as well count as one. The guests may not move fast enough to reach it.", "log10_at_100_°C": {"r²SCAN": 0.9, "PBEsol": 0.6, "RPBE": 0.9}, "log10_at_400_°C": {"r²SCAN": 0.9, "PBEsol": 0.4, "RPBE": 0.9}}, "atoms_near_r²SCAN's_lowest_pair_Å": "Pt 0.00 0.00 0.00; H -2.46 0.00 2.31; Ni -2.58 0.00 0.65; Ni -2.60 1.68 2.78; Ni -2.60 -1.68 2.78; Si -4.35 0.00 2.13; Si -1.60 0.00 4.11; Si -1.71 0.00 -1.63; Si -0.91 1.79 1.30; Si -0.91 -1.79 1.30; Si 0.96 0.00 2.29; Si 1.69 1.71 -0.65; Si 1.69 -1.71 -0.65; Ni 2.61 0.00 0.67; Ni -0.04 1.70 -2.15; Ni -0.04 -1.70 -2.15; Ni -0.04 1.69 3.47; Ni -0.04 -1.69 3.47; Si -3.48 1.66 4.97; Si -3.48 -1.66 4.97; Ni -5.15 1.67 3.43; Ni -5.15 -1.67 3.43; Ni 0.05 -3.39 -0.04; Ni 0.05 3.39 -0.04", "run_times": ["a reference's energy against its size, by r²SCAN in VASP, 3 runs (4 to 8 atoms): 200 to 847 s each on 32 vCPUs (AMD EPYC).", "a reference's energy against its size, by PBEsol in VASP (8 atoms): 581 s on 32 vCPUs (AMD EPYC).", "a reference's energy against its size, by RPBE in VASP (8 atoms): 678 s on 32 vCPUs (AMD EPYC).", "a relaxation by r²SCAN at the quick settings, in VASP, 22 runs (96 to 97 atoms): 3,004 to 11,734 s each on 32 vCPUs (AMD EPYC, Intel Xeon).", "the strained host, for its stiffness, by r²SCAN in VASP, 6 runs (8 atoms): 1,081 to 1,292 s each on 32 vCPUs (AMD EPYC).", "tests of the perfect cell for a distortion and a moment, by r²SCAN in VASP (96 atoms): 10,578 s on 32 vCPUs (AMD EPYC).", "a single point by r²SCAN at the final settings, and on a denser mesh with its density held, in VASP, 11 runs (96 to 97 atoms): 3,361 to 13,713 s each on 32 vCPUs (AMD EPYC, Intel Xeon).", "a search with the learned potential PET-MAD, 11 runs: 50 to 271 s each on 8 vCPUs (AMD EPYC, Intel Xeon).", "a single point by PBEsol at the final settings, in VASP, 7 runs (96 to 97 atoms): 637 to 2,913 s each on 32 vCPUs (AMD EPYC, Intel Xeon).", "a single point by RPBE at the final settings, in VASP, 7 runs (96 to 97 atoms): 925 to 3,215 s each on 32 vCPUs (AMD EPYC, Intel Xeon)."]}